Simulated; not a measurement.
{"reaction": "CH3CH2SH + Si(O)(OSiH3)3 → CH3CHSH + Si(OH)(OSiH3)3", "site": "Si(O)(OSiH3)3 stands for a non-bridging oxygen, which is an Si–O radical. The surface is silica.", "what": "Abstraction. It breaks C–H, and makes O–H.", "about": "In area-selective deposition, unwanted growth often starts at a few sites or flaws of the surface that should stay bare. This is one first reaction at such a site, of a precursor, a fragment of one, an inhibitor, a co-reactant or a by-product. The second reactant is a small molecule that stands for one site of a surface, and its other groups only cap the bonds that would go on into the solid. It's free in the gas, so it lacks the solid's stiffness, crowding and neighbouring sites, and a cap that bends round and binds can set a value or a trend. Each molecule is taken as a monomer, though some dimerise, as many of Al's do. The entropies and rates are those of two free molecules, so they don't give a chance of sticking to a surface. The reaction was listed by rule, so the same pair may react faster in another way, and its molecules may never have been made. A complex may be held by a cap, and needn't be the lowest. Formulas show which atoms were joined at the start, and no multiple bonds.", "method": {"program": "PySCF 2.15.1, in Gaussian basis sets with density fitting. Elements beyond Kr have scalar-relativistic core potentials, and lighter ones no relativity.", "search": "The learned potential OrbMol-v2 searched each molecule's shapes, conformers and spins. It sought the path from random guesses with the bonds half made, and by drawing the free molecules together, and followed each saddle down on both sides. Isomers of one complex are taken to interconvert freely.", "structures": "The lowest few forms of each molecule and the lowest path's saddles were relaxed in ωB97X-D3(BJ), in def2-TZVP with def2-SVP on C and H. So were that path's intermediates, and the reactants' complex and the deepest one where the potential binds them by over 34 kJ/mol, in one whole spin. That functional also gave the harmonic vibrations (by finite differences), the dipoles, the Mayer bond orders and the Hirshfeld charges, whose free atoms are spherical, spin-restricted Hartree–Fock ones.", "energies": "Single points on those structures in def2-TZVPD, with no counterpoise correction. ωB97M-V is the main method, and each molecule has the spin that is lowest in it. Open shells are unrestricted, and so is a singlet saddle, pair's complex or molecule with a partly filled d shell, where ωB97X-D3(BJ) finds that lower. Those states were tested for stability only in that functional, from which the others start. The d⁰ molecules of Cr, Ru and Os were tested too, unless a doubt says otherwise, but are taken as open shells only where all four functionals prefer that by 8 kJ/mol or more, since exact exchange favours it. Other singlet molecules are restricted and untested. r²SCAN has no exact exchange, and usually puts barriers too low. Spin–orbit coupling is left out, but for the levels of free O, OH and halogen atoms, which are from separate first-order PBE0 runs in our DFT code.", "CCSD(T)": "On restricted Hartree–Fock orbitals with a frozen core, in def2-TZVPP, plus MP2's change on going to def2-QZVPP. It isn't extrapolated to a complete basis. Transition metals' outer s and p shells, and the d shells of Ga to Br and In to I, are correlated in these valence bases with no counterpoise correction, which overbinds their saddles and complexes (by up to 26 kJ/mol, or 39%, in a few tests in MP2).", "thermal_terms": "Ideal gases at 1 bar, of rigid rotors with unscaled harmonic vibrations, each in one conformer. The entropy of modes under about 100 cm⁻¹ is damped by Grimme's formula. All the methods share these terms.", "rates": "Transition-state theory from the free reactants over each saddle, with Eckart's tunnelling. That is in series with their meeting, as hard spheres 5 Å across, and with the products' parting, by detailed balance with such a meeting (or for a single product, with its falling apart at kT/h). They're forward rates, in the limit of high pressure, with any complex in a steady state. An error of 10 kJ/mol changes one eightfold at 300 °C. The shared entropies' error can be tenfold too, and isn't in the spread."}, "known_errors": ["Against measurements on small molecules, ωB97M-V missed three of our five marks. Its reaction enthalpies are off by 7 kJ/mol on average (8%) in 27 cases with no transition metal, which passed, and by 20 (24%) in 14 with one, which missed. Its 16 rates of abstraction are off threefold on average, which passed. Its 12 other rates are off twentyfold, and their changes between like cases by 106%, which missed. The worst are its only two of transition metals: Ti(NMe2)4 with NH3 is ten million times too slow, for no known reason, and Fe(CO)4 with H2, which changes spin, 20,000 times too fast. Its 20 activation energies are off by 7 kJ/mol (42%), which missed. In that order CCSD(T), which lacks that Ti case, is off by 6%, 16%, elevenfold, eightfold and 21%. Four more cases have no calculated rate. Nearly all the rates are of silanes and germanes, and none is of Mo, W, Ru, Rh or Ir, nor of an exchange between centres, a silylation, an addition to an oxo or a transfer of O.", "In 47 random cases with a rate, most of them small, a separate search from other random starts gave one over ten times higher in 1 (2%), by 300,000 times, and over ten times lower in 2.", "DFT refines only the potential's lowest saddle for a stage, unless that fails. ", "No site's model was checked against a measurement on a surface. So a small difference between two sites may be chance."], "molecules": {"CH3CH2SH": {"spin": "singlet", "reacting_bonds": ["C–H 1.10 Å, order 0.95"], "charges_e": ["C -0.09"], "dipole_D": 1.69, "symmetry_number": 1}, "Si(O)(OSiH3)3": {"spin": "doublet", "dipole_D": 1.33, "symmetry_number": 1}, "CH3CHSH": {"spin": "doublet", "dipole_D": 1.25, "symmetry_number": 1}, "Si(OH)(OSiH3)3": {"spin": "singlet", "reacting_bonds": ["O–H 0.96 Å, order 0.93"], "charges_e": ["O -0.31"], "dipole_D": 0.85, "symmetry_number": 1}}, "reaction_enthalpy_at_298_K_kJ_mol": {"ωB97M-V": -117.2, "PW6B95-D3(BJ)": -117.8, "PBE0-D3(BJ)": -119.8, "r²SCAN-D4": -122.7, "CCSD(T)": -122.7, "range": "5.5 kJ/mol, 5% of their mean size", "signs": "agree"}, "of_which_zero_point_kJ_mol": -6.6, "reaction_entropy_at_298_K_J_mol_K": 2.7, "ωB97M-V_reaction_free_energy_at_1_bar_kJ_mol": {"100 °C": -118.5, "200 °C": -119.4, "300 °C": -120.5, "400 °C": -121.8}, "paths": [{"whole_spin": "doublet", "tries": 200, "path": "The lowest that one search found. A lower one may exist.", "another_search": "Those tries were in two searches, and the other's path is 5.7 powers of ten slower at 300 °C in ωB97M-V.", "stages": [{"no_barrier": "On the potential the free reactants can fall together into the products' complex with no barrier. ωB97X-D3(BJ) single points at 17 places on that approach, from +4 to -140 kJ/mol over those molecules in their lowest spins, show none over 4 kJ/mol, though one between two of them wouldn't show, and that functional and basis tend to bind more than ωB97M-V does."}], "lowest_complexes_found": [{"what": "the products' complex", "enthalpy_over_the_free_reactants_at_298_K_kJ_mol": {"ωB97M-V": -142.6, "PW6B95-D3(BJ)": -145.3, "PBE0-D3(BJ)": -148.1, "r²SCAN-D4": -149.3, "range": "6.7 kJ/mol, 5% of their mean size", "signs": "agree"}, "entropy_at_298_K_J_mol_K": -188.0, "parting": ["C–H 2.15 Å, order 0.10"], "forming": ["O–H 0.97 Å, order 0.89"], "charge_on_the_first_reactants_atoms_e": 0.28, "spin_on_them": 0.96}, {"what": "the reactants' complex", "enthalpy_over_the_free_reactants_at_298_K_kJ_mol": {"ωB97M-V": -67.6, "PW6B95-D3(BJ)": -73.7, "PBE0-D3(BJ)": -76.6, "r²SCAN-D4": -84.2, "range": "16.6 kJ/mol, 22% of their mean size", "signs": "agree"}, "entropy_at_298_K_J_mol_K": -204.2, "parting": ["C–H 1.10 Å, order 0.94"], "forming": ["O–H 2.52 Å, order 0.00"], "other_bonds_between_the_two": ["S–O 2.23 Å, order 0.43"], "charge_on_the_first_reactants_atoms_e": 0.4, "spin_on_them": 0.5}]}], "rates": {"caution": "Some of these results are doubtful; see the notes after them.", "no_saddle": "The methods enter only by the reaction's free energy, so their agreement says nothing of the rate's error.", "°C": [100, 200, 300, 400], "log10_rate_constant_cm3_per_molecule_and_s": {"hard spheres": [-9.5, -9.4, -9.4, -9.4]}, "ωB97M-V_log10_chance_per_collision": [0.0, 0.0, 0.0, 0.0], "ωB97M-V_limited_at_300_°C_by": "the reactants' meeting, so this is only a ceiling, and the need to line up can make the real rate far lower", "notes_on_the_results": {"caution": ["The other search's path has a saddle, whose enthalpy in ωB97M-V is -22 kJ/mol over the free reactants, and gives a log10 rate constant of -15.1 at 300 °C. The path here may go through as narrow a pass, whose entropy its ceiling leaves out, so the real rate may be as low as that."]}}, "doubts": ["Some of these results are doubtful; see the notes after them."], "notes_on_the_results": {"doubts": ["The other search's path has a saddle, whose enthalpy in ωB97M-V is -22 kJ/mol over the free reactants, and gives a log10 rate constant of -15.1 at 300 °C. The path here may go through as narrow a pass, whose entropy its ceiling leaves out, so the real rate may be as low as that."]}, "run_times": ["search over shapes, conformers and spins, with the learned potential OrbMol-v2, 4 runs (8 to 18 atoms): 21 to 70 s each on 4 vCPUs (AMD EPYC, Intel Xeon).", "ωB97X-D3(BJ) relaxations and vibrations, and single points in four functionals, in PySCF, 2 runs (8 to 9 atoms): 135 to 141 s each on 4 vCPUs (AMD EPYC).", "ωB97X-D3(BJ) relaxations and vibrations, and single points in four functionals, in PySCF, 2 runs (17 to 18 atoms): 841 to 2,027 s each on 16 vCPUs (AMD EPYC, Intel Xeon).", "search for a reaction's path, with the learned potential OrbMol-v2, 2 runs (26 atoms): 763 to 767 s each on 16 vCPUs (AMD EPYC).", "ωB97X-D3(BJ) saddle search and vibrations, and single points in four functionals, in PySCF (26 atoms): 8,787 s on 16 vCPUs (AMD EPYC).", "ωB97X-D3(BJ) relaxation of a complex, its vibrations, and single points in four functionals, in PySCF, 4 runs (26 atoms): 4,662 to 7,152 s each on 16 vCPUs (AMD EPYC, Intel Xeon).", "ωB97X-D3(BJ) single points along a path, in PySCF (26 atoms): 1,700 s on 16 vCPUs (Intel Xeon).", "CCSD(T) in a triple-zeta basis, and MP2 in that and a quadruple-zeta one, in PySCF (9 atoms): 85 s on 4 vCPUs (AMD EPYC).", "CCSD(T) in a triple-zeta basis, and MP2 in that and a quadruple-zeta one, in PySCF, 2 runs (17 to 18 atoms): 2,773 to 15,304 s each on 32 vCPUs (AMD EPYC, Intel Xeon).", "CCSD(T) in a triple-zeta basis, and MP2 in that and a quadruple-zeta one, in PySCF (8 atoms): 148 s on 8 vCPUs (AMD EPYC)."]}